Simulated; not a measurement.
{"material": "Fm-3m KCl(100) on I4/mmm CaO₂(001)", "family": "junctions of semiconductors and insulators", "design": {"substrate": "CaO2", "film": "KCl", "fit": 1}, "method": "One abrupt interface between two stoichiometric slabs in vacuum, at 0 K, with the film strained to the substrate. Indices are on the axes of each space group's standard setting. Each crystal was relaxed beforehand in r²SCAN+rVV10 in VASP. The learned potential PET-MAD ranked its faces and endings, and with D3 chose the arrangement, and but for magnetic metals and some other magnets set the film's thinning and inner displacements and each slab's far face, which DFT holds as they are. r²SCAN+rVV10 in our DFT code (PAW, 480 eV, dipole correction) relaxed up to 6 Å on each side of the interface, and the same atoms of each slab alone, for up to three pairs of endings. The values are those of the pair with the highest work of separation less the cost of its two cuts, which is the potential's less what the bare slabs gain in DFT. Band edges are those of the unstrained bulk crystals in HSE06, plus any spin–orbit shift, lined up by the atoms' potentials in each slab's middle, and followed to the interface along any field there.", "check_against_measurements": {"summary": "The valence offsets were compared with published measurements on 103 pairs, whatever face was measured, and the conduction offsets on 40, many of them derived from measured gaps. They were 0.91 and 0.93 eV off (root mean square). Half of the valence offsets were within 0.38 eV, but 19 missed by over 1 eV, and the worst by 3.9 eV. Sorted afterwards, those with a face that is said to be made neutral by a partly filled plane, or with a warning of a field, did no better than predicting no change, and those with a gap of over 6 eV were about 1.2 eV off. The work and the dipole are unchecked. About a fifth of the library was added after this comparison: most of its magnets, ordered alloys and semimetals, every crystal of over 24 atoms, and those with Pr, Nd or a noble gas.", "properties": {"valence offset": {"bar": "missed, with a mean error in a change of 0.92 eV, against a bar of 0.35 and 1.76 for predicting no change", "least_change_taken_as_resolved": "0.95 eV"}, "conduction offset": {"bar": "missed, with a mean error in a change of 0.70 eV, against a bar of 0.35 and 1.42 for predicting no change", "least_change_taken_as_resolved": "0.95 eV"}}}, "known_limit": "Our DFT code often warns that a k-mesh, which is shifted off Γ, lacks the crystal's symmetry. For 107 bulk crystals with that warning, the HSE06 gaps were within 0.1 eV of VASP's. Its effect on the slabs is untested.", "warnings": ["Nothing tests how far the two crystals would react in time, or whether this interface could be grown. Other faces, endings or oxygen contents can give very different values."], "caution": "Some of these results are doubtful; see the notes after them.", "substrate": {"formula": "CaO2", "space_group": "I4/mmm", "lattice_lengths_A": [3.273, 3.273, 6.634], "face": "(001)", "cells_in_the_ending": 1, "outer_planes_before_relaxing": "O, Ca at 0.8 Å, O at 1.5 Å", "on_the_relaxed_bare_face": "each element's outermost atom lies at a depth of 0.0 Å for O and 0.8 Å for Ca", "hse06_gap_eV": 5.02, "r2scan_rvv10_gap_without_spin_orbit_coupling_eV": 3.51, "spin_orbit_coupling_included": false, "bare_ionisation_energy_eV": 6.45, "bare_electron_affinity_eV": 1.43}, "film": {"formula": "KCl", "space_group": "Fm-3m", "lattice_lengths_A": [6.24, 6.24, 6.24], "face": "(100)", "cells_in_the_ending": 1, "outer_planes_before_relaxing": "KCl, KCl at 3.1 Å", "on_the_relaxed_bare_face": "each element's outermost atom lies at a depth of 0.0 Å for Cl and 0.0 Å for K", "note": "The lattice lengths are the unstrained crystal's, and the bare levels the strained film's.", "hse06_gap_eV": 6.59, "r2scan_rvv10_gap_without_spin_orbit_coupling_eV": 5.81, "spin_orbit_coupling_included": false, "bare_ionisation_energy_eV": 7.14, "bare_electron_affinity_eV": 0.54}, "fit": "5 cells of KCl(100) on 9 of CaO₂(001), with [031] along [100], in 96.4 Å² and 222 atoms; the film is strained by −0.5% and −0.5% in the plane and +0.4% along its normal", "values": {"valence_offset_eV": -0.89, "conduction_offset_eV": 0.69, "work_of_separation_J_per_m2": 0.31, "shortest_distance_across_A": 2.69, "interface_dipole_eV": -0.2, "alignment": "straddling (type I), with the lower conduction edge in CaO₂ and the higher valence edge in CaO₂"}, "standard_errors": {}, "definitions": {"valence_offset_eV": "The film's valence edge less the substrate's.", "conduction_offset_eV": "The film's conduction edge less the substrate's.", "work_of_separation_J_per_m2": "The energy to part the interface into two relaxed slabs, with the film still strained.", "shortest_distance_across_A": "The shortest distance between an atom of the substrate and one of the film.", "interface_dipole_eV": "How far joining raises the film's levels against the substrate's, from where a common vacuum level puts them."}, "search": ["the learned potential PET-MAD, with D3's dispersion, relaxed 32 placings, and has a work of separation of 0.35 J/m² for this one", "CaO₂ ends, before relaxing and in one cell of its face, in O, Ca at 0.8 Å, O at 1.5 Å", "KCl ends, before relaxing and in one cell of its face, in KCl, KCl at 3.1 Å"], "other_endings": [], "bonding": "shortest distance across 2.69 Å (K–O, the film's atom first); contacts within 1.17 times their covalent radii and 0.7 Å of both atoms' shortest: K–O 5.2 per nm² at 2.69–3.12 Å, Cl–Ca 2.1 per nm² at 2.90–2.93 Å, K–Ca 1.0 per nm² at 3.70 Å", "structure": {"cell_A": [[9.819, 0.0, 0.0], [0.0, 9.819, 0.0], [0.0, 0.0, 50.4]], "symbols": "O Ca O O Ca O O Ca O O Ca O O Ca O O Ca O O Ca O O Ca O O Ca O O Ca O O Ca O O Ca O O Ca O O Ca O O Ca O O Ca O O Ca O O Ca O O Ca O O Ca O O Ca O O Ca O O Ca O O Ca O O Ca O O Ca O O Ca O O Ca O O Ca O O Ca O O Ca O O Ca O O Ca O O Ca O O Ca O O Ca O O Ca O O Ca O O Ca O O Ca O O Ca O O Ca O O Ca O O Ca O O Ca O O Ca O O Ca O O Ca O O Ca O O Ca O O Ca O O Ca O O Ca O O Ca O K Cl K Cl K Cl K Cl K Cl K Cl K Cl K Cl K Cl K Cl K Cl K Cl K Cl K Cl K Cl K Cl K Cl K Cl K Cl K Cl K Cl K Cl K Cl K Cl K Cl K Cl K Cl K Cl K Cl K Cl", "substrate_atoms": 162, "positions_from_the_learned_potential_A": [[9.82, 9.81, 6.95], [1.63, 1.63, 7.77], [9.82, 9.81, 8.46], [1.62, 1.64, 10.31], [9.81, 0.0, 11.07], [1.64, 1.64, 11.81], [0.0, 0.0, 13.62], [1.64, 1.64, 14.37], [0.0, 0.0, 15.12], [1.64, 1.64, 16.94], [0.0, 0.0, 17.69], [1.64, 1.64, 18.44], [0.0, 0.0, 20.25], [1.64, 1.62, 20.98], [0.02, 9.78, 21.75], [1.6, 1.66, 23.52], [9.82, 0.0, 24.28], [1.65, 1.64, 25.03], [9.82, 3.26, 6.95], [1.63, 4.9, 7.77], [9.82, 3.27, 8.46], [1.62, 4.91, 10.31], [9.81, 3.27, 11.07], [1.64, 4.91, 11.81], [0.0, 3.27, 13.62], [1.64, 4.91, 14.37], [0.0, 3.27, 15.12], [1.64, 4.91, 16.94], [0.0, 3.27, 17.69], [1.64, 4.91, 18.44], [0.0, 3.27, 20.25], [1.65, 4.91, 20.97], [0.01, 3.25, 21.75], [1.67, 4.95, 23.65], [0.0, 3.3, 24.24], [1.65, 4.86, 25.16], [9.82, 6.54, 6.95], [1.63, 8.18, 7.77], [9.82, 6.54, 8.46], [1.62, 8.19, 10.31], [9.81, 6.55, 11.07], [1.64, 8.18, 11.81], [0.0, 6.55, 13.62], [1.64, 8.18, 14.37], [0.0, 6.55, 15.12], [1.64, 8.18, 16.94], [0.0, 6.55, 17.69], [1.64, 8.18, 18.44], [0.0, 6.55, 20.25], [1.65, 8.15, 20.98], [0.02, 6.5, 21.75], [1.65, 8.16, 23.72], [9.81, 6.52, 24.29], [1.59, 8.2, 25.23], [3.27, 9.81, 6.95], [4.91, 1.63, 7.77], [3.27, 9.81, 8.46], [4.9, 1.64, 10.31], [3.26, 0.0, 11.07], [4.91, 1.64, 11.81], [3.27, 0.0, 13.62], [4.91, 1.64, 14.37], [3.27, 0.0, 15.12], [4.91, 1.64, 16.94], [3.27, 0.0, 17.69], [4.91, 1.64, 18.44], [3.27, 0.0, 20.25], [4.93, 1.62, 20.97], [3.29, 9.78, 21.75], [4.93, 1.65, 23.66], [3.25, 0.01, 24.25], [4.9, 1.55, 25.16], [3.27, 3.26, 6.95], [4.91, 4.9, 7.77], [3.27, 3.27, 8.46], [4.9, 4.91, 10.31], [3.26, 3.27, 11.07], [4.91, 4.91, 11.81], [3.27, 3.27, 13.62], [4.91, 4.91, 14.37], [3.27, 3.27, 15.12], [4.91, 4.91, 16.94], [3.27, 3.27, 17.69], [4.91, 4.91, 18.44], [3.27, 3.27, 20.25], [4.92, 4.89, 20.99], [3.3, 3.23, 21.75], [4.85, 4.97, 23.68], [3.27, 3.27, 24.13], [4.91, 4.88, 25.19], [3.27, 6.54, 6.95], [4.91, 8.18, 7.77], [3.27, 6.54, 8.46], [4.9, 8.19, 10.31], [3.26, 6.55, 11.07], [4.91, 8.18, 11.81], [3.27, 6.55, 13.62], [4.91, 8.18, 14.37], [3.27, 6.55, 15.12], [4.91, 8.18, 16.94], [3.27, 6.55, 17.69], [4.91, 8.18, 18.44], [3.27, 6.55, 20.25], [4.9, 8.16, 20.99], [3.29, 6.51, 21.76], [4.93, 8.25, 23.62], [3.29, 6.56, 24.67], [4.95, 8.19, 25.13], [6.54, 9.81, 6.95], [8.18, 1.63, 7.77], [6.55, 9.81, 8.46], [8.17, 1.64, 10.31], [6.54, 0.0, 11.07], [8.18, 1.64, 11.81], [6.55, 0.0, 13.62], [8.18, 1.64, 14.37], [6.55, 0.0, 15.12], [8.18, 1.64, 16.94], [6.55, 0.0, 17.69], [8.18, 1.64, 18.44], [6.55, 0.0, 20.25], [8.18, 1.63, 20.97], [6.56, 9.79, 21.75], [8.17, 1.66, 23.72], [6.57, 9.81, 24.25], [8.25, 1.63, 25.22], [6.54, 3.26, 6.95], [8.18, 4.9, 7.77], [6.55, 3.27, 8.46], [8.17, 4.91, 10.31], [6.54, 3.27, 11.07], [8.18, 4.91, 11.81], [6.55, 3.27, 13.62], [8.18, 4.91, 14.37], [6.55, 3.27, 15.12], [8.18, 4.91, 16.94], [6.55, 3.27, 17.69], [8.18, 4.91, 18.44], [6.55, 3.27, 20.25], [8.18, 4.88, 20.98], [6.56, 3.24, 21.76], [8.11, 4.87, 23.65], [6.52, 3.25, 24.7], [8.19, 4.94, 25.16], [6.54, 6.54, 6.95], [8.18, 8.18, 7.77], [6.55, 6.54, 8.46], [8.17, 8.19, 10.31], [6.54, 6.55, 11.07], [8.18, 8.18, 11.81], [6.55, 6.55, 13.62], [8.18, 8.18, 14.37], [6.55, 6.55, 15.12], [8.18, 8.18, 16.94], [6.55, 6.55, 17.69], [8.18, 8.18, 18.44], [6.55, 6.55, 20.25], [8.19, 8.17, 20.97], [6.55, 6.5, 21.75], [8.22, 8.15, 23.53], [6.53, 6.55, 24.11], [8.18, 8.17, 25.05], [5.92, 3.08, 43.43], [6.9, 6.02, 43.45], [6.91, 6.03, 40.33], [5.91, 3.08, 40.33], [5.91, 3.08, 37.19], [6.9, 6.03, 37.19], [6.9, 6.03, 34.06], [5.91, 3.08, 34.06], [5.93, 3.07, 30.88], [6.88, 6.02, 30.92], [6.94, 6.07, 27.73], [6.03, 3.12, 27.71], [7.88, 8.97, 43.43], [8.86, 2.1, 43.45], [8.87, 2.11, 40.33], [7.87, 8.97, 40.33], [7.88, 8.97, 37.19], [8.86, 2.1, 37.19], [8.86, 2.1, 34.06], [7.88, 8.97, 34.06], [7.88, 8.97, 30.96], [8.86, 2.1, 30.98], [8.94, 2.08, 27.86], [7.85, 9.02, 27.92], [1.99, 1.12, 43.43], [2.97, 4.06, 43.45], [2.98, 4.07, 40.33], [1.98, 1.11, 40.33], [1.99, 1.12, 37.19], [2.97, 4.06, 37.19], [2.97, 4.06, 34.06], [1.99, 1.12, 34.06], [2.0, 1.11, 30.96], [2.99, 4.06, 30.92], [2.95, 4.0, 27.74], [2.05, 1.06, 27.93], [3.95, 7.01, 43.43], [4.93, 0.13, 43.45], [4.94, 0.14, 40.33], [3.95, 7.01, 40.33], [3.95, 7.01, 37.19], [4.93, 0.13, 37.19], [4.93, 0.13, 34.06], [3.95, 7.01, 34.06], [3.95, 7.0, 30.88], [4.94, 0.13, 30.92], [4.94, 0.12, 27.74], [3.86, 6.93, 27.72], [0.02, 5.04, 43.43], [1.0, 7.99, 43.45], [1.02, 8.0, 40.33], [0.02, 5.04, 40.33], [0.02, 5.04, 37.19], [1.0, 7.99, 37.19], [1.0, 7.99, 34.06], [0.02, 5.04, 34.06], [0.03, 5.04, 30.95], [1.01, 7.98, 30.98], [0.96, 8.01, 27.87], [0.03, 5.05, 27.91]], "relaxed_positions_A": [[9.82, 9.81, 6.95], [1.63, 1.63, 7.77], [9.82, 9.81, 8.46], [1.62, 1.64, 10.31], [9.81, 0.0, 11.07], [1.64, 1.64, 11.81], [0.0, 0.0, 13.62], [1.64, 1.64, 14.37], [0.0, 0.0, 15.12], [1.64, 1.64, 16.94], [0.0, 0.0, 17.69], [1.64, 1.64, 18.44], [0.0, 0.0, 20.25], [1.64, 1.62, 21.01], [0.01, 9.79, 21.75], [1.61, 1.65, 23.48], [9.85, -0.02, 24.26], [1.7, 1.63, 24.98], [9.82, 3.26, 6.95], [1.63, 4.9, 7.77], [9.82, 3.27, 8.46], [1.62, 4.91, 10.31], [9.81, 3.27, 11.07], [1.64, 4.91, 11.81], [0.0, 3.27, 13.62], [1.64, 4.91, 14.37], [0.0, 3.27, 15.12], [1.64, 4.91, 16.94], [0.0, 3.27, 17.69], [1.64, 4.91, 18.44], [0.0, 3.27, 20.25], [1.66, 4.91, 21.0], [0.01, 3.25, 21.74], [1.57, 4.92, 23.62], [0.0, 3.28, 24.23], [1.69, 4.82, 25.12], [9.82, 6.54, 6.95], [1.63, 8.18, 7.77], [9.82, 6.54, 8.46], [1.62, 8.19, 10.31], [9.81, 6.55, 11.07], [1.64, 8.18, 11.81], [0.0, 6.55, 13.62], [1.64, 8.18, 14.37], [0.0, 6.55, 15.12], [1.64, 8.18, 16.94], [0.0, 6.55, 17.69], [1.64, 8.18, 18.44], [0.0, 6.55, 20.25], [1.65, 8.15, 20.99], [0.02, 6.5, 21.75], [1.72, 8.14, 23.73], [9.8, 6.51, 24.28], [1.49, 8.17, 25.22], [3.27, 9.81, 6.95], [4.91, 1.63, 7.77], [3.27, 9.81, 8.46], [4.9, 1.64, 10.31], [3.26, 0.0, 11.07], [4.91, 1.64, 11.81], [3.27, 0.0, 13.62], [4.91, 1.64, 14.37], [3.27, 0.0, 15.12], [4.91, 1.64, 16.94], [3.27, 0.0, 17.69], [4.91, 1.64, 18.44], [3.27, 0.0, 20.25], [4.94, 1.62, 20.98], [3.28, 9.78, 21.74], [4.97, 1.74, 23.66], [3.3, 0.04, 24.18], [4.94, 1.47, 25.14], [3.27, 3.26, 6.95], [4.91, 4.9, 7.77], [3.27, 3.27, 8.46], [4.9, 4.91, 10.31], [3.26, 3.27, 11.07], [4.91, 4.91, 11.81], [3.27, 3.27, 13.62], [4.91, 4.91, 14.37], [3.27, 3.27, 15.12], [4.91, 4.91, 16.94], [3.27, 3.27, 17.69], [4.91, 4.91, 18.44], [3.27, 3.27, 20.25], [4.92, 4.89, 21.06], [3.31, 3.21, 21.74], [4.65, 5.18, 23.59], [3.27, 3.32, 24.07], [4.96, 4.83, 25.03], [3.27, 6.54, 6.95], [4.91, 8.18, 7.77], [3.27, 6.54, 8.46], [4.9, 8.19, 10.31], [3.26, 6.55, 11.07], [4.91, 8.18, 11.81], [3.27, 6.55, 13.62], [4.91, 8.18, 14.37], [3.27, 6.55, 15.12], [4.91, 8.18, 16.94], [3.27, 6.55, 17.69], [4.91, 8.18, 18.44], [3.27, 6.55, 20.25], [4.9, 8.15, 21.04], [3.28, 6.52, 21.75], [5.0, 8.34, 23.56], [3.25, 6.57, 24.8], [4.92, 8.17, 25.05], [6.54, 9.81, 6.95], [8.18, 1.63, 7.77], [6.55, 9.81, 8.46], [8.17, 1.64, 10.31], [6.54, 0.0, 11.07], [8.18, 1.64, 11.81], [6.55, 0.0, 13.62], [8.18, 1.64, 14.37], [6.55, 0.0, 15.12], [8.18, 1.64, 16.94], [6.55, 0.0, 17.69], [8.18, 1.64, 18.44], [6.55, 0.0, 20.25], [8.18, 1.64, 20.98], [6.57, 9.81, 21.75], [8.18, 1.65, 23.72], [6.61, 9.81, 24.25], [8.32, 1.6, 25.22], [6.54, 3.26, 6.95], [8.18, 4.9, 7.77], [6.55, 3.27, 8.46], [8.17, 4.91, 10.31], [6.54, 3.27, 11.07], [8.18, 4.91, 11.81], [6.55, 3.27, 13.62], [8.18, 4.91, 14.37], [6.55, 3.27, 15.12], [8.18, 4.91, 16.94], [6.55, 3.27, 17.69], [8.18, 4.91, 18.44], [6.55, 3.27, 20.25], [8.19, 4.88, 21.01], [6.56, 3.25, 21.75], [8.0, 4.79, 23.65], [6.59, 3.19, 24.81], [8.24, 4.93, 25.13], [6.54, 6.54, 6.95], [8.18, 8.18, 7.77], [6.55, 6.54, 8.46], [8.17, 8.19, 10.31], [6.54, 6.55, 11.07], [8.18, 8.18, 11.81], [6.55, 6.55, 13.62], [8.18, 8.18, 14.37], [6.55, 6.55, 15.12], [8.18, 8.18, 16.94], [6.55, 6.55, 17.69], [8.18, 8.18, 18.44], [6.55, 6.55, 20.25], [8.19, 8.17, 21.01], [6.58, 6.52, 21.74], [8.27, 8.12, 23.51], [6.5, 6.54, 24.07], [8.13, 8.16, 25.01], [5.92, 3.07, 43.4], [6.9, 6.02, 43.42], [6.91, 6.03, 40.29], [5.91, 3.07, 40.29], [5.92, 3.08, 37.16], [6.9, 6.02, 37.16], [6.9, 6.02, 34.03], [5.92, 3.08, 34.03], [5.93, 3.07, 30.86], [6.88, 6.02, 30.87], [6.95, 6.09, 27.71], [6.04, 3.15, 27.66], [7.88, 8.97, 43.4], [8.86, 2.09, 43.42], [8.87, 2.1, 40.29], [7.88, 8.96, 40.29], [7.88, 8.97, 37.16], [8.86, 2.09, 37.16], [8.86, 2.09, 34.03], [7.88, 8.97, 34.03], [7.87, 8.97, 30.94], [8.86, 2.1, 30.94], [8.94, 2.07, 27.85], [7.83, 9.04, 27.89], [1.99, 1.11, 43.4], [2.97, 4.05, 43.42], [2.98, 4.06, 40.29], [1.99, 1.11, 40.29], [1.99, 1.11, 37.16], [2.97, 4.06, 37.16], [2.97, 4.06, 34.03], [1.99, 1.11, 34.03], [2.0, 1.11, 30.96], [2.99, 4.06, 30.87], [2.92, 3.97, 27.74], [2.03, 1.05, 27.92], [3.96, 7.0, 43.4], [4.94, 0.13, 43.42], [4.95, 0.14, 40.29], [3.95, 7.0, 40.29], [3.95, 7.0, 37.16], [4.93, 0.13, 37.16], [4.93, 0.13, 34.03], [3.95, 7.0, 34.03], [3.94, 7.0, 30.86], [4.93, 0.13, 30.86], [4.92, 0.12, 27.69], [3.84, 6.9, 27.65], [0.03, 5.04, 43.4], [1.01, 7.98, 43.42], [1.02, 7.99, 40.29], [0.02, 5.04, 40.29], [0.03, 5.04, 37.16], [1.01, 7.99, 37.16], [1.01, 7.99, 34.03], [0.03, 5.04, 34.03], [0.02, 5.04, 30.93], [1.01, 7.98, 30.94], [0.94, 8.01, 27.85], [0.02, 5.06, 27.88]], "largest_force_eV_per_A": 0.049}, "notes_on_the_results": {"warnings": ["The comparison with measurements had no search of the whole zone, and took every spin–orbit shift from r²SCAN, so it doesn't test how the edges of CaO₂ are found here."]}, "run_times": ["structure search with the learned potential PET-MAD and D3 (222 atoms): 437 s on 16 vCPUs (AMD EPYC).", "r²SCAN+rVV10 potentials and edges of a bulk crystal in our DFT code, 2 runs (2 to 3 atoms): 4 to 8 s each on 16 vCPUs (AMD EPYC).", "HSE06 band edges of a bulk crystal in our DFT code, 2 runs (2 to 3 atoms): 6 to 7 s each on 16 vCPUs (AMD EPYC).", "r²SCAN+rVV10 relaxation of a slab in our DFT code, 3 runs (60 to 222 atoms): 22 to 729 s each on 16 vCPUs (AMD EPYC).", "r²SCAN+rVV10 single point of a slab in our DFT code, 3 runs (60 to 222 atoms): 21 to 207 s each on 16 vCPUs (AMD EPYC).", "HSE06 band edges of CaO₂, at listed points and over the zone, in our DFT code (3 atoms): 11 s on 16 vCPUs (AMD EPYC).", "HSE06 band edges of KCl, at listed points and over the zone, in our DFT code (2 atoms): 8 s on 16 vCPUs (AMD EPYC)."]}